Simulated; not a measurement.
{"material": "R-3m SrCN₂(01-12) on P4₂/mnm ZnF₂(100)", "family": "junctions of semiconductors and insulators", "design": {"substrate": "ZnF2", "film": "SrCN2", "fit": 1}, "method": "One abrupt interface between two stoichiometric slabs in vacuum, at 0 K, with the film strained to the substrate. Indices are on the axes of each space group's standard setting. Each crystal was relaxed beforehand in r²SCAN+rVV10 in VASP. The learned potential PET-MAD ranked its faces and endings, and with D3 chose the arrangement, and but for magnetic metals and some other magnets set the film's thinning and inner displacements and each slab's far face, which DFT holds as they are. r²SCAN+rVV10 in our DFT code (PAW, 480 eV, dipole correction) relaxed up to 6 Å on each side of the interface, and the same atoms of each slab alone, for up to three pairs of endings. The values are those of the pair with the highest work of separation less the cost of its two cuts, which is the potential's less what the bare slabs gain in DFT. Band edges are those of the unstrained bulk crystals in HSE06, plus any spin–orbit shift from r²SCAN in VASP, lined up by the atoms' potentials in each slab's middle, and followed to the interface along any field there.", "check_against_measurements": {"summary": "The valence offsets were compared with published measurements on 103 pairs, whatever face was measured, and the conduction offsets on 40, many of them derived from measured gaps. They were 0.91 and 0.93 eV off (root mean square). Half of the valence offsets were within 0.38 eV, but 19 missed by over 1 eV, and the worst by 3.9 eV. Sorted afterwards, those with a face that is said to be made neutral by a partly filled plane, or with a warning of a field, did no better than predicting no change, and those with a gap of over 6 eV were about 1.2 eV off. The work and the dipole are unchecked. About a fifth of the library was added after this comparison: most of its magnets, ordered alloys and semimetals, every crystal of over 24 atoms, and those with Pr, Nd or a noble gas.", "properties": {"valence offset": {"bar": "missed, with a mean error in a change of 0.92 eV, against a bar of 0.35 and 1.76 for predicting no change", "least_change_taken_as_resolved": "0.95 eV"}, "conduction offset": {"bar": "missed, with a mean error in a change of 0.70 eV, against a bar of 0.35 and 1.42 for predicting no change", "least_change_taken_as_resolved": "0.95 eV"}}}, "known_limit": "Our DFT code often warns that a k-mesh, which is shifted off Γ, lacks the crystal's symmetry. For 107 bulk crystals with that warning, the HSE06 gaps were within 0.1 eV of VASP's. Its effect on the slabs is untested.", "warnings": ["Nothing tests how far the two crystals would react in time, or whether this interface could be grown. Other faces, endings or oxygen contents can give very different values."], "substrate": {"formula": "ZnF2", "space_group": "P4_2/mnm", "lattice_lengths_A": [4.683, 4.683, 3.132], "face": "(100)", "cells_in_the_ending": 1, "outer_planes_before_relaxing": "F, Zn at 0.9 Å, F at 1.8 Å, F at 2.3 Å", "on_the_relaxed_bare_face": "each element's outermost atom lies at a depth of 0.0 Å for F and 1.0 Å for Zn", "hse06_gap_eV": 6.15, "r2scan_rvv10_gap_without_spin_orbit_coupling_eV": 4.2, "spin_orbit_coupling_included": true, "bare_ionisation_energy_eV": 10.45, "bare_electron_affinity_eV": 4.3}, "film": {"formula": "SrCN2", "space_group": "R-3m", "lattice_lengths_A": [3.952, 3.952, 15.122], "face": "(01-12)", "cells_in_the_ending": 1, "outer_planes_before_relaxing": "N, SrC at 0.5 Å, N at 1.0 Å", "on_the_relaxed_bare_face": "each element's outermost atom lies at a depth of 0.0 Å for N, 0.3 Å for C and 0.3 Å for Sr", "note": "The lattice lengths are the unstrained crystal's, and the bare levels the strained film's.", "hse06_gap_eV": 4.41, "r2scan_rvv10_gap_without_spin_orbit_coupling_eV": 3.46, "spin_orbit_coupling_included": true, "bare_ionisation_energy_eV": 5.06, "bare_electron_affinity_eV": 0.65}, "fit": "2 cells of SrCN₂(01-12) on 3 of ZnF₂(100), with [01-1-1] along [01-1], in 44.0 Å² and 120 atoms; the film is strained by +3.4% and −2.6% in the plane and −0.7% along its normal", "values": {"valence_offset_eV": 3.01, "conduction_offset_eV": 1.27, "work_of_separation_J_per_m2": 0.78, "shortest_distance_across_A": 2.02, "interface_dipole_eV": -2.38, "alignment": "staggered (type II), with the lower conduction edge in ZnF₂ and the higher valence edge in SrCN₂"}, "standard_errors": {}, "definitions": {"valence_offset_eV": "The film's valence edge less the substrate's.", "conduction_offset_eV": "The film's conduction edge less the substrate's.", "work_of_separation_J_per_m2": "The energy to part the interface into two relaxed slabs, with the film still strained.", "shortest_distance_across_A": "The shortest distance between an atom of the substrate and one of the film.", "interface_dipole_eV": "How far joining raises the film's levels against the substrate's, from where a common vacuum level puts them."}, "search": ["the learned potential PET-MAD, with D3's dispersion, relaxed 32 placings, and has a work of separation of 0.83 J/m² for this one", "ZnF₂ ends, before relaxing and in one cell of its face, in F, Zn at 0.9 Å, F at 1.8 Å, F at 2.3 Å", "SrCN₂ ends, before relaxing and in one cell of its face, in N, SrC at 0.5 Å, N at 1.0 Å"], "other_endings": [], "bonding": "shortest distance across 2.02 Å (N–Zn, the film's atom first); contacts within 1.17 times their covalent radii and 0.7 Å of both atoms' shortest: N–Zn 4.5 per nm² at 2.02–2.04 Å, Sr–F 9.1 per nm² at 2.45–2.84 Å", "structure": {"cell_A": [[3.132, 4.683, 0.0], [-6.264, 4.683, 0.0], [0.0, 0.0, 50.4]], "symbols": "F Zn F F Zn F F Zn F F Zn F F Zn F F Zn F F Zn F F Zn F F Zn F F Zn F F Zn F F Zn F F Zn F F Zn F F Zn F F Zn F F Zn F F Zn F F Zn F F Zn F F Zn F F Zn F F Zn F F Zn F N Sr C N N Sr C N N Sr C N N Sr C N N Sr C N N Sr C N N Sr C N N Sr C N N Sr C N N Sr C N N Sr C N N Sr C N", "substrate_atoms": 72, "positions_from_the_learned_potential_A": [[-3.14, 6.41, 7.24], [-1.57, 6.99, 8.21], [-3.13, 8.05, 9.09], [-1.56, 5.66, 9.7], [-3.13, 4.69, 10.58], [-4.7, 3.75, 11.49], [-3.13, 6.09, 12.02], [-1.57, 7.02, 12.93], [-3.13, 7.95, 13.85], [-1.57, 5.61, 14.35], [-3.13, 4.68, 15.27], [-4.7, 3.76, 16.19], [-3.13, 6.1, 16.69], [-1.57, 7.02, 17.61], [-3.13, 7.95, 18.54], [-1.57, 5.61, 19.03], [-3.13, 4.68, 19.95], [-4.71, 3.73, 20.82], [-3.07, 6.01, 21.46], [-1.49, 6.98, 22.3], [-3.09, 7.93, 23.03], [-1.42, 5.75, 24.31], [-3.26, 5.23, 25.05], [-5.08, 4.12, 25.6], [-0.0, 1.72, 7.24], [-4.7, 6.99, 8.21], [-0.0, 3.37, 9.09], [-4.7, 5.66, 9.7], [0.0, 0.01, 10.58], [1.57, 3.75, 11.49], [-0.0, 1.41, 12.02], [-4.7, 7.02, 12.93], [0.0, 3.26, 13.85], [-4.7, 5.61, 14.35], [0.0, 0.0, 15.27], [1.57, 3.76, 16.19], [0.0, 1.42, 16.69], [-4.7, 7.02, 17.61], [0.0, 3.26, 18.54], [-4.7, 5.61, 19.03], [0.0, 0.0, 19.95], [1.56, 3.71, 20.83], [-0.05, 1.33, 21.54], [1.54, 2.33, 22.2], [-0.02, 3.44, 23.2], [-4.66, 5.83, 23.79], [-0.06, 0.07, 24.18], [1.69, 3.73, 25.2], [-0.0, 6.41, 7.24], [-1.57, 2.31, 8.21], [-3.13, 3.37, 9.09], [1.57, 5.66, 9.7], [0.0, 4.69, 10.58], [-1.56, 3.75, 11.49], [-0.0, 6.09, 12.02], [-1.57, 2.34, 12.93], [-3.13, 3.26, 13.85], [1.57, 5.61, 14.35], [0.0, 4.68, 15.27], [-1.57, 3.76, 16.19], [-0.0, 6.1, 16.69], [-1.57, 2.34, 17.61], [-3.13, 3.26, 18.54], [1.57, 5.61, 19.03], [0.0, 4.68, 19.95], [-1.55, 3.71, 20.84], [0.03, 5.99, 21.5], [-1.65, 2.47, 22.39], [-3.24, 3.42, 23.11], [-1.46, 1.36, 24.03], [-0.33, 4.12, 25.01], [-2.34, 3.55, 25.52], [-4.47, 6.94, 43.16], [-0.73, 2.17, 42.83], [-0.76, 5.63, 42.88], [-0.17, 6.68, 42.56], [-0.74, 2.17, 40.26], [-0.19, 6.69, 39.88], [-0.19, 3.18, 39.83], [0.37, 4.18, 39.39], [-3.24, 9.16, 37.25], [0.43, 4.3, 36.76], [-2.7, 3.13, 36.76], [-2.17, 4.13, 36.27], [0.66, 4.45, 34.15], [-1.94, 4.28, 33.66], [1.19, 5.45, 33.66], [-1.4, 1.76, 33.17], [1.25, 2.06, 31.05], [-1.33, 1.89, 30.49], [-1.3, 5.41, 30.44], [-0.77, 6.38, 29.9], [-1.05, 2.13, 27.89], [-0.55, 6.85, 27.06], [-0.6, 3.18, 27.46], [-0.14, 4.25, 27.02], [-1.34, 4.6, 43.16], [-3.86, 4.51, 42.83], [-3.89, 7.98, 42.88], [-3.3, 9.02, 42.56], [-3.88, 4.51, 40.26], [-3.33, 9.03, 39.88], [-3.32, 5.52, 39.83], [-2.76, 6.52, 39.39], [-0.1, 6.82, 37.25], [-2.7, 6.64, 36.76], [0.43, 0.79, 36.76], [0.96, 1.79, 36.27], [-2.47, 6.79, 34.15], [1.2, 1.94, 33.66], [-1.94, 7.79, 33.66], [-4.54, 4.11, 33.17], [-1.83, 4.44, 31.0], [-4.45, 4.17, 30.61], [1.8, 3.04, 30.54], [2.35, 4.01, 30.03], [-4.26, 4.52, 28.18], [2.55, 4.16, 27.41], [-3.69, 5.39, 27.54], [-3.13, 6.24, 26.83]], "relaxed_positions_A": [[-3.14, 6.41, 7.24], [-1.57, 6.99, 8.21], [-3.13, 8.05, 9.09], [-1.56, 5.66, 9.7], [-3.13, 4.69, 10.58], [-4.7, 3.75, 11.49], [-3.13, 6.09, 12.02], [-1.57, 7.02, 12.93], [-3.13, 7.95, 13.85], [-1.57, 5.61, 14.35], [-3.13, 4.68, 15.27], [-4.7, 3.76, 16.19], [-3.13, 6.1, 16.69], [-1.57, 7.02, 17.61], [-3.13, 7.95, 18.54], [-1.57, 5.61, 19.03], [-3.13, 4.68, 19.95], [-4.71, 3.7, 20.79], [-3.08, 6.01, 21.45], [-1.5, 6.95, 22.32], [-3.09, 7.96, 22.98], [-1.44, 5.74, 24.19], [-3.25, 5.25, 25.04], [-5.07, 4.13, 25.59], [-0.0, 1.72, 7.24], [-4.7, 6.99, 8.21], [-0.0, 3.37, 9.09], [-4.7, 5.66, 9.7], [0.0, 0.01, 10.58], [1.57, 3.75, 11.49], [-0.0, 1.41, 12.02], [-4.7, 7.02, 12.93], [0.0, 3.26, 13.85], [-4.7, 5.61, 14.35], [0.0, 0.0, 15.27], [1.57, 3.76, 16.19], [0.0, 1.42, 16.69], [-4.7, 7.02, 17.61], [0.0, 3.26, 18.54], [-4.7, 5.61, 19.03], [0.0, 0.0, 19.95], [1.56, 3.7, 20.8], [-0.05, 1.34, 21.5], [1.54, 2.35, 22.21], [-0.02, 3.46, 23.17], [-4.66, 5.84, 23.78], [-0.05, 0.07, 24.19], [1.68, 3.74, 25.17], [-0.0, 6.41, 7.24], [-1.57, 2.31, 8.21], [-3.13, 3.37, 9.09], [1.57, 5.66, 9.7], [0.0, 4.69, 10.58], [-1.56, 3.75, 11.49], [-0.0, 6.09, 12.02], [-1.57, 2.34, 12.93], [-3.13, 3.26, 13.85], [1.57, 5.61, 14.35], [0.0, 4.68, 15.27], [-1.57, 3.76, 16.19], [0.0, 6.1, 16.69], [-1.57, 2.34, 17.61], [-3.13, 3.26, 18.54], [1.57, 5.61, 19.03], [0.0, 4.68, 19.95], [-1.55, 3.7, 20.81], [0.03, 5.99, 21.47], [-1.65, 2.48, 22.38], [-3.25, 3.44, 23.05], [-1.44, 1.36, 23.99], [-0.34, 4.13, 24.98], [-2.32, 3.56, 25.49], [-4.47, 6.97, 43.12], [-0.73, 2.19, 42.79], [-0.76, 5.66, 42.84], [-0.17, 6.7, 42.52], [-0.74, 2.2, 40.22], [-0.19, 6.71, 39.84], [-0.19, 3.2, 39.79], [0.37, 4.21, 39.35], [-3.23, 9.18, 37.21], [0.43, 4.33, 36.72], [-2.7, 3.16, 36.72], [-2.17, 4.16, 36.23], [0.66, 4.48, 34.11], [-1.93, 4.3, 33.62], [1.2, 5.48, 33.62], [-1.4, 1.79, 33.13], [1.27, 2.08, 31.01], [-1.31, 1.91, 30.48], [-1.28, 5.43, 30.4], [-0.75, 6.4, 29.86], [-1.02, 2.14, 27.87], [-0.51, 6.88, 27.11], [-0.59, 3.2, 27.44], [-0.15, 4.28, 26.99], [-1.34, 4.63, 43.12], [-3.86, 4.53, 42.79], [-3.89, 8.0, 42.84], [-3.3, 9.04, 42.52], [-3.87, 4.54, 40.22], [-3.32, 9.05, 39.84], [-3.32, 5.55, 39.79], [-2.76, 6.55, 39.35], [-0.1, 6.84, 37.21], [-2.7, 6.67, 36.72], [0.43, 0.82, 36.72], [0.96, 1.81, 36.23], [-2.47, 6.82, 34.11], [1.2, 1.96, 33.62], [-1.94, 7.82, 33.62], [-4.53, 4.13, 33.13], [-1.81, 4.47, 30.96], [-4.44, 4.2, 30.6], [1.81, 3.06, 30.51], [2.37, 4.04, 30.01], [-4.25, 4.56, 28.16], [2.55, 4.16, 27.42], [-3.67, 5.42, 27.52], [-3.1, 6.26, 26.8]], "largest_force_eV_per_A": 0.106}, "run_times": ["structure search with the learned potential PET-MAD and D3 (120 atoms): 273 s on 16 vCPUs (AMD EPYC).", "r²SCAN+rVV10 potentials and edges of a bulk crystal in our DFT code, 2 runs (4 to 6 atoms): 5 to 8 s each on 16 vCPUs (AMD EPYC).", "HSE06 band edges of a bulk crystal in our DFT code, 2 runs (4 to 6 atoms): 6 to 7 s each on 16 vCPUs (AMD EPYC).", "r²SCAN+rVV10 relaxation of a slab in our DFT code, 3 runs (48 to 120 atoms): 65 to 419 s each on 16 vCPUs (AMD EPYC, Intel Xeon).", "r²SCAN+rVV10 single point of a slab in our DFT code, 3 runs (48 to 120 atoms): 39 to 122 s each on 16 vCPUs (AMD EPYC, Intel Xeon)."]}